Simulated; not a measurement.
{"material": "P-4m2 InGaAs₂(112) [zincblende (110)] on Pm-3m Ca₃SnO(110)", "family": "junctions of semiconductors and insulators", "design": {"substrate": "Ca3SnO", "film": "InGaAs2", "fit": 1}, "method": "One abrupt interface between two stoichiometric slabs in vacuum, at 0 K, with the film strained to the substrate. Indices are on the axes of each space group's standard setting. Each crystal was relaxed beforehand in r²SCAN+rVV10 in VASP. The learned potential PET-MAD ranked its faces and endings, and with D3 chose the arrangement, and but for magnetic metals and some other magnets set the film's thinning and inner displacements and each slab's far face, which DFT holds as they are. r²SCAN+rVV10 in our DFT code (PAW, 480 eV, dipole correction) relaxed up to 6 Å on each side of the interface, and the same atoms of each slab alone, for up to three pairs of endings. The values are those of the pair with the highest work of separation less the cost of its two cuts, which is the potential's less what the bare slabs gain in DFT. Band edges are those of the unstrained bulk crystals in HSE06, plus any spin–orbit shift from r²SCAN in VASP, lined up by the atoms' potentials in each slab's middle, and followed to the interface along any field there.", "check_against_measurements": {"summary": "The valence offsets were compared with published measurements on 103 pairs, whatever face was measured, and the conduction offsets on 40, many of them derived from measured gaps. They were 0.91 and 0.93 eV off (root mean square). Half of the valence offsets were within 0.38 eV, but 19 missed by over 1 eV, and the worst by 3.9 eV. Sorted afterwards, those with a face that is said to be made neutral by a partly filled plane, or with a warning of a field, did no better than predicting no change, and those with a gap of over 6 eV were about 1.2 eV off. The work and the dipole are unchecked. About a fifth of the library was added after this comparison: most of its magnets, ordered alloys and semimetals, every crystal of over 24 atoms, and those with Pr, Nd or a noble gas.", "properties": {"valence offset": {"bar": "missed, with a mean error in a change of 0.92 eV, against a bar of 0.35 and 1.76 for predicting no change", "least_change_taken_as_resolved": "0.95 eV"}, "conduction offset": {"bar": "missed, with a mean error in a change of 0.70 eV, against a bar of 0.35 and 1.42 for predicting no change", "least_change_taken_as_resolved": "0.95 eV"}}}, "warnings": ["InGaAs₂ is a small ordered cell, which stands for a crystal whose mixed atoms are usually disordered. Its gap and band edges may differ from a random one's by a few tenths of an eV.", "Nothing tests how far the two crystals would react in time, or whether this interface could be grown. Other faces, endings or oxygen contents can give very different values."], "caution": "Some of these results are doubtful; see the notes after them.", "substrate": {"formula": "Ca3SnO", "space_group": "Pm-3m", "lattice_lengths_A": [4.809, 4.809, 4.809], "face": "(110)", "cells_in_the_ending": 1, "outer_planes_before_relaxing": "Ca, CaSnO at 1.7 Å (the cut goes through a plane of Ca₂, and leaves it partly filled, with Ca)", "on_the_relaxed_bare_face": "each element's outermost atom lies at a depth of 0.0 Å for Ca, 1.4 Å for O and 1.4 Å for Sn", "hse06_gap_eV": 0.24, "r2scan_rvv10_gap_without_spin_orbit_coupling_eV": 0.12, "spin_orbit_coupling_included": true, "bare_ionisation_energy_eV": 1.85, "bare_electron_affinity_eV": 1.61}, "film": {"formula": "InGaAs2", "space_group": "P-4m2", "lattice_lengths_A": [4.129, 4.129, 5.929], "face": "(112)", "cells_in_the_ending": 1, "outer_planes_before_relaxing": "InGaAs₂, InGaAs₂ at 2.2 Å", "on_the_relaxed_bare_face": "each element's outermost atom lies at a depth of 0.0 Å for As, 0.7 Å for In and 0.8 Å for Ga", "note": "The lattice lengths are the unstrained crystal's, and the bare levels the strained film's.", "hse06_gap_eV": 0.56, "r2scan_rvv10_gap_without_spin_orbit_coupling_eV": 0.33, "spin_orbit_coupling_included": true, "bare_ionisation_energy_eV": 5.05, "bare_electron_affinity_eV": 4.49}, "fit": "2 cells of InGaAs₂(112) on 3 of Ca₃SnO(110), with [11-1] along [1-11], in 98.1 Å² and 193 atoms; the film is strained by +0.9% and +0.1% in the plane and −0.3% along its normal", "values": {"valence_offset_eV": -0.84, "conduction_offset_eV": -0.52, "work_of_separation_J_per_m2": 1.05, "shortest_distance_across_A": 2.66, "interface_dipole_eV": 2.37, "alignment": "a broken gap (type III), with the lower conduction edge in InGaAs₂ and the higher valence edge in Ca₃SnO"}, "standard_errors": {"valence_offset_eV": 0.2, "conduction_offset_eV": 0.2, "interface_dipole_eV": 0.2}, "definitions": {"valence_offset_eV": "The film's valence edge less the substrate's.", "conduction_offset_eV": "The film's conduction edge less the substrate's.", "work_of_separation_J_per_m2": "The energy to part the interface into two relaxed slabs, with the film still strained.", "shortest_distance_across_A": "The shortest distance between an atom of the substrate and one of the film.", "interface_dipole_eV": "How far joining raises the film's levels against the substrate's, from where a common vacuum level puts them.", "standard_errors": "Rough allowances for tied endings, a field in a slab, charge in r²SCAN's bands or a semimetal's gap on the k-mesh. They aren't statistical, and leave out the method's own error."}, "search": ["the learned potential PET-MAD, with D3's dispersion, relaxed 32 placings, and has a work of separation of 1.01 J/m² for this one", "Ca₃SnO ends, before relaxing and in one cell of its face, in Ca, CaSnO at 1.7 Å (the cut goes through a plane of Ca₂, and leaves it partly filled, with Ca)", "InGaAs₂ ends, before relaxing and in one cell of its face, in InGaAs₂, InGaAs₂ at 2.2 Å", "InGaAs₂'s indices are on its ordered cell's axes, and its (112) is the (110) face of its parent zincblende"], "other_endings": [], "bonding": "shortest distance across 2.66 Å (As–Sn, the film's atom first); contacts within 1.17 times their covalent radii and 0.7 Å of both atoms' shortest: As–Sn 1.0 per nm² at 2.66 Å, In–Sn 1.0 per nm² at 2.94 Å, As–Ca 9.2 per nm² at 2.94–3.27 Å, Ga–Ca 1.0 per nm² at 2.96 Å, In–Ca 4.1 per nm² at 3.10–3.41 Å", "structure": {"cell_A": [[4.809, 6.801, 0.0], [-9.618, 6.801, 0.0], [0.0, 0.0, 60.48]], "symbols": "Ca Ca Sn O Ca Ca Ca Sn O Ca Ca Ca Sn O Ca Ca Ca Sn O Ca Ca Ca Sn O Ca Ca Ca Sn O Ca Ca Ca Sn O Ca Ca Ca Sn O Ca Ca Ca Sn O Ca Ca Ca Sn O Ca Ca Ca Sn O Ca Ca Ca Sn O Ca Ca Ca Sn O Ca Ca Ca Sn O Ca Ca Ca Sn O Ca Ca Ca Sn O Ca Ca Ca Sn O Ca Ca Ca Sn O Ca Ca Ca Sn O Ca Ca Ca Sn O Ca Ca Ca Sn O Ca As In Ga As As In Ga As As In Ga As As In Ga As As In Ga As As In Ga As As In Ga As As In Ga As As In Ga As As In Ga As As In Ga As As In Ga As As In Ga As As In Ga As As In Ga As As In Ga As As In Ga As As In Ga As As In Ga As As In Ga As As In Ga As As In Ga As", "substrate_atoms": 105, "positions_from_the_learned_potential_A": [[-7.22, 5.44, 7.24], [-4.81, 10.11, 8.55], [-4.81, 6.73, 8.65], [-2.41, 10.4, 8.6], [-2.41, 8.42, 10.08], [-2.41, 11.82, 10.43], [-4.81, 6.83, 11.99], [-4.81, 10.16, 12.01], [-2.41, 6.8, 12.02], [-2.4, 11.9, 13.68], [-2.4, 8.5, 13.68], [-4.81, 10.2, 15.38], [-4.81, 6.8, 15.38], [-2.4, 10.2, 15.38], [-2.4, 8.5, 17.08], [-2.4, 11.9, 17.08], [-4.81, 6.8, 18.78], [-4.81, 10.2, 18.78], [-2.4, 6.8, 18.78], [-7.21, 5.1, 20.48], [-2.4, 8.5, 20.48], [-4.81, 10.2, 22.18], [-4.81, 6.8, 22.18], [-2.4, 10.2, 22.18], [-2.4, 8.5, 23.88], [-2.4, 11.9, 23.88], [-4.86, 6.83, 25.53], [-4.83, 10.2, 25.54], [-2.38, 6.79, 25.51], [-2.47, 11.79, 27.21], [-2.48, 8.4, 27.4], [-4.78, 9.9, 29.28], [-4.91, 6.66, 28.66], [-2.39, 10.2, 28.83], [-6.93, 4.91, 30.51], [2.4, 5.44, 7.24], [-0.0, 3.31, 8.55], [-4.81, 13.53, 8.65], [2.4, 3.6, 8.6], [-7.21, 8.42, 10.08], [2.4, 5.02, 10.43], [-0.0, 0.03, 11.99], [-0.0, 3.36, 12.01], [-7.22, 6.8, 12.02], [2.4, 5.1, 13.68], [-7.21, 8.5, 13.68], [0.0, 3.4, 15.38], [0.0, 0.0, 15.38], [2.4, 3.4, 15.38], [-7.21, 8.5, 17.08], [2.4, 5.1, 17.08], [0.0, 0.0, 18.78], [-0.0, 3.4, 18.78], [-7.21, 6.8, 18.78], [2.4, 5.1, 20.48], [-7.21, 8.5, 20.48], [-0.0, 3.4, 22.18], [0.0, 0.0, 22.18], [2.4, 3.4, 22.18], [-7.21, 8.5, 23.88], [2.4, 5.1, 23.88], [0.01, 0.01, 25.56], [0.02, 3.38, 25.57], [-7.26, 6.79, 25.52], [2.44, 4.97, 27.3], [-7.26, 8.48, 27.51], [-0.13, 3.25, 29.36], [-4.78, 13.52, 29.02], [2.4, 3.51, 29.06], [2.45, 5.22, 30.61], [-2.41, 5.44, 7.24], [-0.0, 10.11, 8.55], [-0.0, 6.73, 8.65], [-2.41, 3.6, 8.6], [2.4, 8.42, 10.08], [-2.41, 5.02, 10.43], [-0.0, 6.83, 11.99], [-0.0, 10.16, 12.01], [2.4, 6.8, 12.02], [-2.4, 5.1, 13.68], [-2.4, 1.7, 13.68], [0.0, 10.2, 15.38], [0.0, 6.8, 15.38], [-2.4, 3.4, 15.38], [-2.4, 1.7, 17.08], [-2.4, 5.1, 17.08], [0.0, 6.8, 18.78], [-4.81, 3.4, 18.78], [2.4, 6.8, 18.78], [-2.4, 5.1, 20.48], [-2.4, 1.7, 20.48], [-4.81, 3.4, 22.18], [0.0, 6.8, 22.18], [-2.4, 3.4, 22.18], [-2.4, 1.7, 23.88], [-2.4, 5.1, 23.88], [0.03, 6.84, 25.56], [-0.01, 10.16, 25.5], [2.43, 6.79, 25.59], [-2.39, 4.97, 27.07], [2.5, 8.42, 27.42], [0.02, 9.97, 28.83], [0.02, 6.63, 28.88], [-2.43, 3.5, 28.78], [-2.66, 5.37, 30.19], [-3.94, 11.05, 53.24], [-1.34, 6.46, 52.5], [-8.52, 6.52, 52.43], [-6.31, 7.32, 53.08], [-5.24, 4.25, 50.91], [-2.89, 10.14, 50.98], [-5.28, 6.73, 50.9], [-2.94, 7.51, 50.75], [-6.44, 7.61, 48.87], [-4.09, 3.28, 48.75], [-1.67, 6.7, 48.76], [-4.11, 10.86, 48.73], [-2.85, 7.6, 46.79], [-5.31, 6.68, 46.7], [-2.91, 10.08, 46.71], [-5.36, 4.06, 46.62], [-4.07, 10.98, 44.71], [-6.53, 10.06, 44.63], [-4.13, 3.25, 44.63], [-6.58, 7.44, 44.55], [-5.3, 4.15, 42.64], [-2.94, 10.03, 42.55], [-5.35, 6.63, 42.56], [-3.0, 7.41, 42.47], [-6.52, 7.52, 40.56], [-4.16, 3.2, 40.48], [-6.57, 10.0, 40.48], [-4.22, 10.79, 40.4], [-2.93, 7.5, 38.49], [-5.38, 6.58, 38.41], [-2.98, 9.98, 38.41], [-5.44, 3.96, 38.33], [-4.11, 10.87, 36.39], [-1.8, 6.59, 36.34], [-4.21, 3.13, 36.37], [-6.64, 7.35, 36.23], [-5.3, 3.99, 34.32], [-3.0, 10.0, 34.18], [-5.45, 6.44, 34.25], [-3.07, 7.35, 34.15], [-6.37, 7.33, 32.12], [-4.26, 3.34, 31.99], [-1.33, 6.27, 32.86], [-4.48, 10.88, 32.1], [0.87, 7.65, 53.24], [-6.15, 9.86, 52.5], [-3.71, 3.12, 52.43], [-1.5, 3.92, 53.08], [-0.43, 0.85, 50.91], [1.92, 6.74, 50.98], [-0.47, 3.33, 50.9], [1.87, 4.11, 50.75], [-1.63, 4.21, 48.87], [-8.9, 6.68, 48.75], [-6.48, 10.1, 48.76], [0.7, 7.46, 48.73], [1.96, 4.2, 46.79], [-0.5, 3.28, 46.7], [1.9, 6.68, 46.71], [-0.55, 0.66, 46.62], [0.73, 7.58, 44.71], [-1.72, 6.66, 44.63], [-8.94, 6.65, 44.63], [-1.77, 4.04, 44.55], [-0.49, 0.75, 42.64], [1.87, 6.63, 42.55], [-0.54, 3.23, 42.56], [1.81, 4.01, 42.47], [-1.71, 4.12, 40.56], [-8.97, 6.6, 40.48], [-1.76, 6.6, 40.48], [0.59, 7.39, 40.4], [1.88, 4.1, 38.49], [-0.57, 3.18, 38.41], [1.83, 6.58, 38.41], [-0.63, 0.56, 38.33], [0.67, 7.46, 36.38], [-6.56, 9.98, 36.37], [-8.99, 6.55, 36.33], [-1.87, 3.97, 36.29], [-0.52, 0.67, 34.28], [1.8, 6.68, 34.14], [-0.62, 3.1, 34.39], [1.7, 4.0, 34.21], [-1.46, 3.89, 32.26], [-9.08, 6.93, 31.91], [-6.36, 9.58, 32.85], [0.53, 7.38, 31.78]], "relaxed_positions_A": [[-7.22, 5.44, 7.24], [-4.81, 10.11, 8.55], [-4.81, 6.73, 8.65], [-2.41, 10.4, 8.6], [-2.41, 8.42, 10.08], [-2.41, 11.82, 10.43], [-4.81, 6.83, 11.99], [-4.81, 10.16, 12.01], [-2.41, 6.8, 12.02], [-2.4, 11.9, 13.68], [-2.4, 8.5, 13.68], [-4.81, 10.2, 15.38], [-4.81, 6.8, 15.38], [-2.4, 10.2, 15.38], [-2.4, 8.5, 17.08], [-2.4, 11.9, 17.08], [-4.81, 6.8, 18.78], [-4.81, 10.2, 18.78], [-2.4, 6.8, 18.78], [-7.21, 5.1, 20.48], [-2.4, 8.5, 20.48], [-4.81, 10.2, 22.18], [-4.81, 6.8, 22.18], [-2.4, 10.2, 22.18], [-2.4, 8.5, 23.88], [-2.4, 11.9, 23.88], [-4.85, 6.82, 25.54], [-4.82, 10.19, 25.58], [-2.41, 6.8, 25.52], [-2.41, 11.83, 27.23], [-2.44, 8.47, 27.35], [-4.79, 10.01, 29.23], [-4.86, 6.7, 28.71], [-2.33, 10.23, 28.84], [-6.87, 4.88, 30.55], [2.4, 5.44, 7.24], [-0.0, 3.31, 8.55], [-4.81, 13.53, 8.65], [2.4, 3.6, 8.6], [-7.21, 8.42, 10.08], [2.4, 5.02, 10.43], [-0.0, 0.03, 11.99], [-0.0, 3.36, 12.01], [-7.22, 6.8, 12.02], [2.4, 5.1, 13.68], [-7.21, 8.5, 13.68], [0.0, 3.4, 15.38], [0.0, 0.0, 15.38], [2.4, 3.4, 15.38], [-7.21, 8.5, 17.08], [2.4, 5.1, 17.08], [0.0, 0.0, 18.78], [0.0, 3.4, 18.78], [-7.21, 6.8, 18.78], [2.4, 5.1, 20.48], [-7.21, 8.5, 20.48], [0.0, 3.4, 22.18], [0.0, 0.0, 22.18], [2.4, 3.4, 22.18], [-7.21, 8.5, 23.88], [2.4, 5.1, 23.88], [0.02, -0.01, 25.56], [0.01, 3.38, 25.56], [-7.25, 6.78, 25.53], [2.38, 4.96, 27.29], [-7.31, 8.51, 27.59], [-0.38, 3.25, 29.4], [-4.81, 13.47, 29.04], [2.43, 3.54, 29.05], [2.31, 5.23, 30.62], [-2.41, 5.44, 7.24], [-0.0, 10.11, 8.55], [-0.0, 6.73, 8.65], [-2.41, 3.6, 8.6], [2.4, 8.42, 10.08], [-2.41, 5.02, 10.43], [-0.0, 6.83, 11.99], [-0.0, 10.16, 12.01], [2.4, 6.8, 12.02], [-2.4, 5.1, 13.68], [-2.4, 1.7, 13.68], [0.0, 10.2, 15.38], [0.0, 6.8, 15.38], [-2.4, 3.4, 15.38], [-2.4, 1.7, 17.08], [-2.4, 5.1, 17.08], [0.0, 6.8, 18.78], [-4.81, 3.4, 18.78], [2.4, 6.8, 18.78], [-2.4, 5.1, 20.48], [-2.4, 1.7, 20.48], [-4.81, 3.4, 22.18], [0.0, 6.8, 22.18], [-2.4, 3.4, 22.18], [-2.4, 1.7, 23.88], [-2.4, 5.1, 23.88], [-0.01, 6.81, 25.53], [-0.01, 10.17, 25.49], [2.43, 6.76, 25.54], [-2.42, 5.0, 27.23], [2.46, 8.36, 27.3], [0.14, 9.99, 28.91], [-0.05, 6.62, 28.74], [-2.44, 3.29, 28.61], [-2.7, 6.55, 30.89], [-3.93, 11.02, 53.26], [-1.33, 6.44, 52.52], [-8.51, 6.5, 52.45], [-6.3, 7.29, 53.1], [-5.23, 4.23, 50.93], [-2.88, 10.11, 51.0], [-5.27, 6.7, 50.92], [-2.93, 7.49, 50.77], [-6.43, 7.58, 48.89], [-4.08, 3.25, 48.77], [-1.66, 6.67, 48.78], [-4.1, 10.83, 48.75], [-2.84, 7.57, 46.81], [-5.3, 6.66, 46.73], [-2.9, 10.05, 46.73], [-5.35, 4.04, 46.65], [-4.06, 10.95, 44.74], [-6.52, 10.03, 44.65], [-4.12, 3.23, 44.66], [-6.57, 7.41, 44.57], [-5.28, 4.12, 42.66], [-2.93, 10.0, 42.58], [-5.34, 6.6, 42.58], [-2.98, 7.39, 42.5], [-6.51, 7.5, 40.59], [-4.15, 3.18, 40.5], [-6.56, 9.98, 40.51], [-4.21, 10.76, 40.42], [-2.92, 7.47, 38.51], [-5.37, 6.55, 38.43], [-2.97, 9.95, 38.43], [-5.43, 3.93, 38.35], [-4.08, 10.84, 36.4], [-1.8, 6.59, 36.32], [-4.17, 3.15, 36.38], [-6.66, 7.28, 36.26], [-5.24, 3.94, 34.3], [-2.94, 9.89, 34.21], [-5.38, 6.42, 34.3], [-2.98, 7.26, 34.03], [-6.39, 7.28, 32.18], [-4.04, 3.59, 31.91], [-0.66, 6.35, 33.03], [-4.42, 10.82, 32.13], [0.88, 7.62, 53.26], [-6.14, 9.84, 52.52], [-3.7, 3.1, 52.45], [-1.49, 3.89, 53.1], [-0.42, 0.83, 50.93], [1.93, 6.71, 51.0], [-0.46, 3.3, 50.92], [1.88, 4.09, 50.77], [-1.62, 4.18, 48.89], [-8.89, 6.65, 48.77], [-6.47, 10.07, 48.78], [0.71, 7.43, 48.75], [1.96, 4.17, 46.81], [-0.49, 3.25, 46.73], [1.91, 6.65, 46.73], [-0.54, 0.64, 46.65], [0.74, 7.55, 44.74], [-1.71, 6.63, 44.65], [-8.93, 6.63, 44.66], [-1.76, 4.01, 44.57], [-0.48, 0.72, 42.66], [1.88, 6.6, 42.58], [-0.53, 3.2, 42.58], [1.82, 3.99, 42.5], [-1.7, 4.1, 40.59], [-8.96, 6.58, 40.5], [-1.75, 6.58, 40.51], [0.6, 7.36, 40.42], [1.89, 4.07, 38.51], [-0.56, 3.15, 38.43], [1.84, 6.55, 38.43], [-0.62, 0.53, 38.35], [0.67, 7.49, 36.54], [-6.52, 9.9, 36.4], [-9.04, 6.52, 36.3], [-1.83, 3.96, 36.27], [-0.65, 0.62, 34.26], [1.64, 6.56, 34.31], [-0.65, 3.07, 34.28], [1.73, 3.87, 34.27], [-1.31, 4.06, 32.15], [-9.12, 6.85, 31.93], [-6.31, 9.54, 32.88], [0.37, 7.64, 31.17]], "largest_force_eV_per_A": 0.023}, "notes_on_the_results": {"warnings": ["Ca₃SnO's bare levels, and so the dipole, are those of its partly filled plane, and may be far from a real surface's. So may the line-up, where the crystals hardly bond.", "r²SCAN all but closes Ca₃SnO's gap, so its edges are less sure.", "In r²SCAN's narrower gaps the two crystals' bands overlap, so charge that passes between them may make the offsets too small.", "The joined cell has rearranged, moving an atom of Ca in Ca₃SnO by 1.5 Å and an atom of Ga in InGaAs₂ by 1.4 Å, and another search could end elsewhere.", "The crystals have begun to react or mix, and the values include that. These atoms have lost at least half of their shortest bonds to their own crystal, and are bonded to the other: 1 Ca of Ca₃SnO (from O to Ga)."]}, "run_times": ["structure search with the learned potential PET-MAD and D3 (193 atoms): 442 s on 16 vCPUs (AMD EPYC).", "r²SCAN+rVV10 potentials and edges of a bulk crystal in our DFT code, 2 runs (4 to 5 atoms): 4 to 6 s each on 16 vCPUs (AMD EPYC).", "HSE06 band edges of a bulk crystal in our DFT code, 2 runs (4 to 5 atoms): 7 to 8 s each on 16 vCPUs (AMD EPYC).", "r²SCAN+rVV10 relaxation of a slab in our DFT code, 3 runs (88 to 193 atoms): 135 to 1,587 s each on 16 vCPUs (AMD EPYC, Intel Xeon).", "r²SCAN+rVV10 single point of a slab in our DFT code (193 atoms): 602 s on 60 vCPUs (Intel Xeon).", "r²SCAN+rVV10 single point of a slab in our DFT code, 2 runs (88 to 105 atoms): 141 to 210 s each on 16 vCPUs (AMD EPYC, Intel Xeon)."]}